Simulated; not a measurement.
{"series": "Pd clusters on Si(111), with one H on each top Si atom", "what_changes": "the number of atoms", "about": "These values are gathered from the members' own records, and the series may have further members that aren't given here. A pair of members is compared in the methods that have both. The methods disagree on it if two put it in opposite orders, each by more than any stated margin, and it's otherwise too close to tell if one is within that margin. Signs are counted likewise. A percentage is null where the mean size is within the margin. Agreement between methods doesn't show that they're right.", "quantities": [{"quantity": "energy per atom over the bulk metal, in eV", "methods_and_checks": ["Slab DFT in our DFT code, on the lowest flat and heaped clusters that a search with learned potentials and DFT found. Each semilocal method relaxed those, and any hybrid's or VASP's values are single points. A positive binding is a gain. One that breaks or much stretches a bond of the slab counts as reacted, and is used only where no other was found, or where most clusters react. A cluster is heaped if an atom sits on top of others, or stands over 1.2 Å above one and clearly further from the slab, so an upright one counts. Any other is called flat, and can be tilted, puckered or even three-dimensional. Either may be a saddle. This method missed our own marks against measurements. In r²SCAN+rVV10, dimers' binding on metals had a median error of 47% (0.09 eV; always guessing the measured median gives 34%), too strong in 6 of 14, with the right sign in 10 of 11 changes over 0.1 eV. Lone atoms' binding, nearly all on metals, had a median error of 26% (0.53 eV; always guessing the measured median gives 15%), too strong in 21 of 26, with the right sign in 48 of 62 changes over 0.1 eV. Whether the flat cluster of six is the lower gave the observed wetting in 50 of 59 pairs, and wrongly said 'wets' in 9 and 'does not wet' in 0, while guessing that metals alone are wetted gets 50. No nitride, silica or passivated face was among these. The search can miss a form's lowest cluster, and the slab, its mesh or a sheet's cell can be too small. A search of twice the effort from another seed, on 25 random pairs whose surface mostly stays intact, ended over 0.1 eV lower for 8 of 129 structures and as much higher for 1 (by at most 1.2 eV, or 11% of that one's binding against free atoms). It found 6 forms that the first hadn't, and missed 3. With a denser mesh (and a metal one layer thicker) or a wider sheet, the binding per atom of 12 clusters of four against free atoms moved by at most 0.09 eV (2%). Heaped less flat moved by at most 0.11 eV (10% of its mean size), but for one case whose new search missed the lowest heap, by 2.0 eV."], "members": [{"member": "2 atoms", "note": "The surface reacts, and a lower structure may well have been missed.", "r²SCAN+rVV10": 0.84, "PBEsol": 0.57, "rev-vdW-DF2": 0.83}, {"member": "3 atoms", "note": "The surface reacts, and a lower structure may well have been missed.", "r²SCAN+rVV10": 0.74, "PBEsol": 0.43, "rev-vdW-DF2": 0.75}], "agreement": {"margin": 0.04, "all methods": {"on_each_member's_sign": {"agree": 2, "disagree": 0}, "on_each_pair's_order": {"agree": 1, "disagree": 0}}, "PBEsol against r²SCAN+rVV10": {"on_each_member's_sign": {"agree": 2, "disagree": 0}, "on_each_pair's_order": {"agree": 1, "disagree": 0}, "mean_difference": -0.29, "mean_absolute_difference_as_percent_of_the_mean_size": 36.7, "mean_absolute_difference_in_changes_between_members_as_percent_of_their_mean_size": 40.0}, "rev-vdW-DF2 against r²SCAN+rVV10": {"on_each_member's_sign": {"agree": 2, "disagree": 0}, "on_each_pair's_order": {"agree": 1, "disagree": 0}, "mean_difference": 0.0, "mean_absolute_difference_as_percent_of_the_mean_size": 1.3, "mean_absolute_difference_in_changes_between_members_as_percent_of_their_mean_size": 20.0}}}]}